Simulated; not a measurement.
{"series": "Reactions with O in the gas: abstraction, at a precursor's C–H", "what_changes": "the precursor, which may be a fragment of one or the product of its earlier exchanges, and may never have been made", "about": "These values are gathered from the members' own records, and the series may have further members that aren't given here. A pair of members is compared in the methods that have both. The methods disagree on it if two put it in opposite orders, each by more than any stated margin, and it's otherwise too close to tell if one is within that margin. Signs are counted likewise. A percentage is null where the mean size is within the margin. Agreement between methods doesn't show that they're right.", "quantities": [{"quantity": "the reaction's enthalpy at 298 K, in kJ/mol", "methods_and_checks": ["Single points in def2-TZVPD in PySCF, on ωB97X-D3(BJ) structures (or in a few cases ωB97X-V's) that the learned potential OrbMol-v2 proposed, with harmonic thermal terms. Each is one reaction of free molecules in the gas, which was listed by rule, and the pair may react faster in another way. Against measurements on small molecules, ωB97M-V missed three of our five marks. Its reaction enthalpies are off by 7 kJ/mol on average (8%) in 27 cases with no transition metal, which passed, and by 20 (24%) in 14 with one, which missed. Its 16 rates of abstraction are off threefold on average, which passed. Its 12 other rates are off twentyfold, and their changes between like cases by 106%, which missed. The worst are its only two of transition metals: Ti(NMe2)4 with NH3 is ten million times too slow, for no known reason, and Fe(CO)4 with H2, which changes spin, 20,000 times too fast. Its 20 activation energies are off by 7 kJ/mol (42%), which missed. In that order CCSD(T), which lacks that Ti case, is off by 6%, 16%, elevenfold, eightfold and 21%. Four more cases have no calculated rate. Nearly all the rates are of silanes and germanes, and none is of Mo, W, Ru, Rh or Ir, nor of an exchange between centres, a silylation, an addition to an oxo or a transfer of O."], "members": [{"member": "Al(C2H5)3 + O → Al(C2H4)(C2H5)2 + OH (O as a triplet)", "note": "Its own record has doubts.", "ωB97M-V": -70.0, "PW6B95-D3(BJ)": -77.9, "PBE0-D3(BJ)": -78.7, "r²SCAN-D4": -95.0}, {"member": "Al(C2H5)3 + O → Al(CH3CH)(C2H5)2 + OH (O as a triplet)", "note": "Its own record has doubts.", "ωB97M-V": -43.9, "PW6B95-D3(BJ)": -44.6, "PBE0-D3(BJ)": -50.1, "r²SCAN-D4": -68.2}, {"member": "Al(CH3)2Cl + O → Al(CH2)(CH3)Cl + OH (O as a triplet)", "note": "Its own record has doubts.", "ωB97M-V": -15.9, "PW6B95-D3(BJ)": -13.7, "PBE0-D3(BJ)": -20.4, "r²SCAN-D4": -38.0}, {"member": "Al(CH3)3 + O → Al(CH2)(CH3)2 + OH (O as a triplet)", "note": "Its own record has doubts.", "ωB97M-V": -19.1, "PW6B95-D3(BJ)": -17.0, "PBE0-D3(BJ)": -23.6, "r²SCAN-D4": -40.8}, {"member": "Al(CH3CH(CH3)O)(CH3)2 + O → Al(CH3C(CH3)O)(CH3)2 + OH (O as a triplet)", "note": "Its own record has doubts.", "ωB97M-V": -44.1, "PW6B95-D3(BJ)": -50.2, "PBE0-D3(BJ)": -55.9, "r²SCAN-D4": -72.0}, {"member": "Al(CH3CH(CH3)O)(CH3)2 + O → Al(CH3CH(CH2)O)(CH3)2 + OH (O as a triplet)", "note": "Its own record has doubts.", "ωB97M-V": -1.0, "PW6B95-D3(BJ)": -0.7, "PBE0-D3(BJ)": -8.5, "r²SCAN-D4": -26.4}, {"member": "Al(CH3CH(CH3)O)(CH3)2 + O → Al(CH3CH(CH3)O)(CH2)(CH3) + OH (O as a triplet)", "note": "Its own record has doubts.", "ωB97M-V": -15.3, "PW6B95-D3(BJ)": -13.4, "PBE0-D3(BJ)": -20.0, "r²SCAN-D4": -37.5}, {"member": "Al(N(CH3)2)3 + O → Al(CH3NCH2)(N(CH3)2)2 + OH (O as a triplet)", "note": "Its own record has doubts.", "ωB97M-V": -52.9, "PW6B95-D3(BJ)": -54.5, "PBE0-D3(BJ)": -58.5, "r²SCAN-D4": -74.3}, {"member": "AlH(CH3)2 + O → AlH(CH2)(CH3) + OH (O as a triplet)", "note": "Its own record has doubts.", "ωB97M-V": -19.3, "PW6B95-D3(BJ)": -17.2, "PBE0-D3(BJ)": -23.7, "r²SCAN-D4": -40.9}, {"member": "B(CH3)3 + O → B(CH2)(CH3)2 + OH (O as a triplet)", "ωB97M-V": -29.1, "PW6B95-D3(BJ)": -27.4, "PBE0-D3(BJ)": -33.2, "r²SCAN-D4": -48.8}, {"member": "Co(acac)2 + O → Co(CH3C(O)CHC(CH2)O)(acac) + OH (acac is acetylacetonate, C5H7O2) (Co(acac)2 as a quartet) (O as a triplet) (Co(CH3C(O)CHC(CH2)O)(acac) as a quintet)", "note": "Its own record has doubts.", "ωB97M-V": -35.7, "PW6B95-D3(BJ)": -40.3, "PBE0-D3(BJ)": -45.4, "r²SCAN-D4": -67.8}, {"member": "Co(tmeda)Cl2 + O → Co(CH3N(CH2)CH2CH2N(CH3)CH3)Cl2 + OH (tmeda is tetramethylethylenediamine, C6H16N2) (Co(tmeda)Cl2 as a quartet) (O as a triplet) (Co(CH3N(CH2)CH2CH2N(CH3)CH3)Cl2 as a triplet)", "note": "Its own record has doubts.", "ωB97M-V": -64.9, "PW6B95-D3(BJ)": -77.1, "PBE0-D3(BJ)": -75.0, "r²SCAN-D4": -123.1}, {"member": "Co(tmeda)Cl2 + O → Co(CH3N(CH3)CH2CHN(CH3)CH3)Cl2 + OH (tmeda is tetramethylethylenediamine, C6H16N2) (Co(tmeda)Cl2 as a quartet) (O as a triplet) (Co(CH3N(CH3)CH2CHN(CH3)CH3)Cl2 as a triplet)", "note": "Its own record has doubts.", "ωB97M-V": -33.6, "PW6B95-D3(BJ)": -53.3, "PBE0-D3(BJ)": -50.3, "r²SCAN-D4": -83.3}, {"member": "Cu(Me-amd) + O → Cu(CH3NC(CH2)NCH3) + OH (Me-amd is N,N'-dimethylacetamidinate, C4H9N2) (O as a triplet)", "note": "Its own record has doubts.", "ωB97M-V": -25.1, "PW6B95-D3(BJ)": -27.7, "PBE0-D3(BJ)": -34.1, "r²SCAN-D4": -56.8}, {"member": "Cu(Me-amd) + O → Cu(CH3NC(CH3)NCH2) + OH (Me-amd is N,N'-dimethylacetamidinate, C4H9N2) (O as a triplet)", "note": "Its own record has doubts.", "ωB97M-V": -94.7, "PW6B95-D3(BJ)": -105.1, "PBE0-D3(BJ)": -111.2, "r²SCAN-D4": -145.7}, {"member": "Cu(P(CH3)3)(acac) + O → Cu(CH3C(O)CHC(CH2)O)(P(CH3)3) + OH (acac is acetylacetonate, C5H7O2) (O as a triplet)", "note": "Its own record has doubts.", "ωB97M-V": -33.5, "PW6B95-D3(BJ)": -37.7, "PBE0-D3(BJ)": -42.8, "r²SCAN-D4": -63.4}, {"member": "Cu(P(CH3)3)(acac) + O → Cu(P(CH2)(CH3)2)(acac) + OH (acac is acetylacetonate, C5H7O2) (O as a triplet)", "note": "Its own record has doubts.", "ωB97M-V": -12.0, "PW6B95-D3(BJ)": -22.8, "PBE0-D3(BJ)": -24.1, "r²SCAN-D4": -47.2}, {"member": "Cu(P(CH3)3)Cp + O → Cu(P(CH2)(CH3)2)Cp + OH (Cp is cyclopentadienyl, C5H5) (O as a triplet)", "note": "Its own record has doubts.", "ωB97M-V": -8.1, "PW6B95-D3(BJ)": -12.5, "PBE0-D3(BJ)": -18.1, "r²SCAN-D4": -39.2}, {"member": "Cu(acac)2 + O → Cu(CH3C(O)CHC(CH2)O)(acac) + OH (acac is acetylacetonate, C5H7O2) (O as a triplet) (Cu(CH3C(O)CHC(CH2)O)(acac) as a triplet)", "ωB97M-V": -33.8, "PW6B95-D3(BJ)": -37.9, "PBE0-D3(BJ)": -42.5, "r²SCAN-D4": -62.5}, {"member": "Cu(iPr-amd) + O → Cu(CH3CH(CH3)NC(CH2)NCH(CH3)CH3) + OH (iPr-amd is N,N'-diisopropylacetamidinate, C8H17N2) (O as a triplet)", "note": "Its own record has doubts.", "ωB97M-V": -25.4, "PW6B95-D3(BJ)": -28.2, "PBE0-D3(BJ)": -34.6, "r²SCAN-D4": -57.6}, {"member": "Cu(iPr-amd) + O → Cu(CH3CH(CH3)NC(CH3)NC(CH3)CH3) + OH (iPr-amd is N,N'-diisopropylacetamidinate, C8H17N2) (O as a triplet)", "note": "Its own record has doubts.", "ωB97M-V": -86.7, "PW6B95-D3(BJ)": -100.2, "PBE0-D3(BJ)": -106.3, "r²SCAN-D4": -143.3}, {"member": "Ga(C2H5)3 + O → Ga(C2H4)(C2H5)2 + OH (O as a triplet)", "note": "Its own record has doubts.", "ωB97M-V": -57.6, "PW6B95-D3(BJ)": -64.0, "PBE0-D3(BJ)": -63.5, "r²SCAN-D4": -80.9}, {"member": "Ga(C2H5)3 + O → Ga(CH3CH)(C2H5)2 + OH (O as a triplet)", "note": "Its own record has doubts.", "ωB97M-V": -38.7, "PW6B95-D3(BJ)": -39.2, "PBE0-D3(BJ)": -45.0, "r²SCAN-D4": -63.6}, {"member": "Ga(CH3)3 + O → Ga(CH2)(CH3)2 + OH (O as a triplet)", "note": "Its own record has doubts.", "ωB97M-V": -14.6, "PW6B95-D3(BJ)": -12.3, "PBE0-D3(BJ)": -19.4, "r²SCAN-D4": -37.2}, {"member": "Hf(CH3O)4 + O → Hf(CH3O)3(HCHO) + OH (O as a triplet)", "note": "Its own record has doubts.", "ωB97M-V": -37.5, "PW6B95-D3(BJ)": -38.5, "PBE0-D3(BJ)": -44.8, "r²SCAN-D4": -62.0}, {"member": "In(CH3)3 + O → In(CH2)(CH3)2 + OH (O as a triplet)", "note": "Its own record has doubts.", "ωB97M-V": -10.9, "PW6B95-D3(BJ)": -8.3, "PBE0-D3(BJ)": -15.6, "r²SCAN-D4": -33.3}, {"member": "Ir(EtCp)(CO)2 + O → Ir(cyclo[C(CH2CH2)CHCHCHCH])(CO)2 + OH (EtCp is ethylcyclopentadienyl, C7H9) (O as a triplet)", "ωB97M-V": -6.1, "PW6B95-D3(BJ)": -4.8, "PBE0-D3(BJ)": -13.3, "r²SCAN-D4": -32.0}, {"member": "Ir(EtCp)(CO)2 + O → Ir(cyclo[C(CHCH3)CHCHCHCH])(CO)2 + OH (EtCp is ethylcyclopentadienyl, C7H9) (O as a triplet)", "note": "Its own record has doubts.", "ωB97M-V": -57.1, "PW6B95-D3(BJ)": -66.1, "PBE0-D3(BJ)": -69.4, "r²SCAN-D4": -90.0}, {"member": "Ir(Me-amd)(CO)2 + O → Ir(CH3NC(CH2)NCH3)(CO)2 + OH (Me-amd is N,N'-dimethylacetamidinate, C4H9N2) (O as a triplet)", "note": "Its own record has doubts.", "ωB97M-V": -26.9, "PW6B95-D3(BJ)": -32.2, "PBE0-D3(BJ)": -37.6, "r²SCAN-D4": -60.1}, {"member": "Ir(Me-amd)(CO)2 + O → Ir(CH3NC(CH3)NCH2)(CO)2 + OH (Me-amd is N,N'-dimethylacetamidinate, C4H9N2) (O as a triplet)", "note": "Its own record has doubts.", "ωB97M-V": -68.9, "PW6B95-D3(BJ)": -75.4, "PBE0-D3(BJ)": -78.0, "r²SCAN-D4": -95.6}, {"member": "Ir(MeCp)(chd) + O → Ir(cyclo[C(CH2)CHCHCHCH])(chd) + OH (MeCp is methylcyclopentadienyl, C6H7) (chd is 1,3-cyclohexadiene, C6H8) (O as a triplet)", "ωB97M-V": -40.5, "PW6B95-D3(BJ)": -47.7, "PBE0-D3(BJ)": -51.1, "r²SCAN-D4": -72.8}, {"member": "Ir(MeCp)(chd) + O → Ir(cyclo[CH2CHCHCHCHCH])(MeCp) + OH (MeCp is methylcyclopentadienyl, C6H7) (chd is 1,3-cyclohexadiene, C6H8) (O as a triplet)", "note": "Its own record has doubts.", "ωB97M-V": -53.5, "PW6B95-D3(BJ)": -60.1, "PBE0-D3(BJ)": -61.8, "r²SCAN-D4": -82.4}, {"member": "Ir(acac)(CO)2 + O → Ir(CH3C(O)CHC(CH2)O)(CO)2 + OH (acac is acetylacetonate, C5H7O2) (O as a triplet)", "ωB97M-V": -34.8, "PW6B95-D3(BJ)": -39.4, "PBE0-D3(BJ)": -44.0, "r²SCAN-D4": -64.3}, {"member": "Nb(CH3)3Cl2 + O → Nb(CH2)(CH3)2Cl2 + OH (O as a triplet)", "note": "Its own record has doubts.", "ωB97M-V": -24.6, "PW6B95-D3(BJ)": -26.4, "PBE0-D3(BJ)": -31.8, "r²SCAN-D4": -49.1}, {"member": "Nb(CH3O)5 + O → Nb(CH3O)4(HCHO) + OH (O as a triplet)", "note": "Its own record has doubts.", "ωB97M-V": -43.1, "PW6B95-D3(BJ)": -47.6, "PBE0-D3(BJ)": -53.0, "r²SCAN-D4": -71.2}, {"member": "Ni(acac)2 + O → Ni(CH3C(O)CHC(CH2)O)(acac) + OH (acac is acetylacetonate, C5H7O2) (Ni(acac)2 as a triplet) (O as a triplet) (Ni(CH3C(O)CHC(CH2)O)(acac) as a quartet)", "note": "Its own record has doubts.", "ωB97M-V": -35.8, "PW6B95-D3(BJ)": -40.0, "PBE0-D3(BJ)": -44.7, "r²SCAN-D4": -65.4}, {"member": "Ni(tmeda)Cl2 + O → Ni(CH3N(CH2)CH2CH2N(CH3)CH3)Cl2 + OH (tmeda is tetramethylethylenediamine, C6H16N2) (Ni(tmeda)Cl2 as a triplet) (O as a triplet)", "note": "Its own record has doubts.", "ωB97M-V": -74.5, "PW6B95-D3(BJ)": -91.0, "PBE0-D3(BJ)": -91.3, "r²SCAN-D4": -127.2}, {"member": "Ni(tmeda)Cl2 + O → Ni(CH3N(CH3)CH2CHN(CH3)CH3)Cl2 + OH (tmeda is tetramethylethylenediamine, C6H16N2) (Ni(tmeda)Cl2 as a triplet) (O as a triplet)", "note": "Its own record has doubts.", "ωB97M-V": -54.6, "PW6B95-D3(BJ)": -76.8, "PBE0-D3(BJ)": -74.1, "r²SCAN-D4": -107.2}, {"member": "Pt(CH3)2(CO)2 + O → Pt(CH2)(CH3)(CO)2 + OH (O as a triplet)", "ωB97M-V": -21.0, "PW6B95-D3(BJ)": -21.4, "PBE0-D3(BJ)": -28.4, "r²SCAN-D4": -47.7}, {"member": "Pt(CH3)2(cod) + O → Pt(CH2)(CH3)(cod) + OH (cod is 1,5-cyclooctadiene, C8H12) (O as a triplet)", "ωB97M-V": -24.8, "PW6B95-D3(BJ)": -25.3, "PBE0-D3(BJ)": -32.4, "r²SCAN-D4": -51.1}, {"member": "Pt(CH3)2(cod) + O → Pt(cyclo[CH2CH2CHCHCH2CHCHCH])(CH3)2 + OH (cod is 1,5-cyclooctadiene, C8H12) (O as a triplet)", "note": "Its own record has doubts.", "ωB97M-V": -56.0, "PW6B95-D3(BJ)": -62.7, "PBE0-D3(BJ)": -64.4, "r²SCAN-D4": -84.2}, {"member": "Pt(CH3)3Cp + O → Pt(CH2)(CH3)2Cp + OH (Cp is cyclopentadienyl, C5H5) (O as a triplet)", "ωB97M-V": -12.0, "PW6B95-D3(BJ)": -12.1, "PBE0-D3(BJ)": -20.1, "r²SCAN-D4": -39.5}, {"member": "Pt(MeCp)(CH3)3 + O → Pt(MeCp)(CH2)(CH3)2 + OH (MeCp is methylcyclopentadienyl, C6H7) (O as a triplet)", "ωB97M-V": -12.4, "PW6B95-D3(BJ)": -12.7, "PBE0-D3(BJ)": -20.7, "r²SCAN-D4": -40.2}, {"member": "Pt(MeCp)(CH3)3 + O → Pt(cyclo[C(CH2)CHCHCHCH])(CH3)3 + OH (MeCp is methylcyclopentadienyl, C6H7) (O as a triplet)", "note": "Its own record has doubts.", "ωB97M-V": -42.7, "PW6B95-D3(BJ)": -48.9, "PBE0-D3(BJ)": -52.8, "r²SCAN-D4": -74.1}, {"member": "Pt(acac)2 + O → Pt(CH3C(O)CHC(CH2)O)(acac) + OH (acac is acetylacetonate, C5H7O2) (O as a triplet)", "ωB97M-V": -34.4, "PW6B95-D3(BJ)": -39.4, "PBE0-D3(BJ)": -44.6, "r²SCAN-D4": -66.3}, {"member": "Rh(C2H4)2(acac) + O → Rh(CH3C(O)CHC(CH2)O)(C2H4)2 + OH (acac is acetylacetonate, C5H7O2) (O as a triplet)", "ωB97M-V": -34.0, "PW6B95-D3(BJ)": -38.4, "PBE0-D3(BJ)": -43.2, "r²SCAN-D4": -63.4}, {"member": "Rh(EtCp)(CO)2 + O → Rh(cyclo[C(CH2CH2)CHCHCHCH])(CO)2 + OH (EtCp is ethylcyclopentadienyl, C7H9) (O as a triplet)", "note": "Its own record has doubts.", "ωB97M-V": -6.6, "PW6B95-D3(BJ)": -5.4, "PBE0-D3(BJ)": -13.7, "r²SCAN-D4": -32.4}, {"member": "Rh(EtCp)(CO)2 + O → Rh(cyclo[C(CHCH3)CHCHCHCH])(CO)2 + OH (EtCp is ethylcyclopentadienyl, C7H9) (O as a triplet)", "note": "Its own record has doubts.", "ωB97M-V": -60.3, "PW6B95-D3(BJ)": -69.3, "PBE0-D3(BJ)": -72.6, "r²SCAN-D4": -93.2}, {"member": "Rh(Me-amd)(CO)2 + O → Rh(CH3NC(CH2)NCH3)(CO)2 + OH (Me-amd is N,N'-dimethylacetamidinate, C4H9N2) (O as a triplet)", "note": "Its own record has doubts.", "ωB97M-V": -25.3, "PW6B95-D3(BJ)": -29.6, "PBE0-D3(BJ)": -35.2, "r²SCAN-D4": -57.2}, {"member": "Rh(Me-amd)(CO)2 + O → Rh(CH3NC(CH3)NCH2)(CO)2 + OH (Me-amd is N,N'-dimethylacetamidinate, C4H9N2) (O as a triplet)", "note": "Its own record has doubts.", "ωB97M-V": -72.8, "PW6B95-D3(BJ)": -76.7, "PBE0-D3(BJ)": -79.2, "r²SCAN-D4": -95.9}, {"member": "Rh(MeCp)(chd) + O → Rh(cyclo[C(CH2)CHCHCHCH])(chd) + OH (MeCp is methylcyclopentadienyl, C6H7) (chd is 1,3-cyclohexadiene, C6H8) (O as a triplet)", "note": "Its own record has doubts.", "ωB97M-V": -45.7, "PW6B95-D3(BJ)": -52.9, "PBE0-D3(BJ)": -55.2, "r²SCAN-D4": -75.0}, {"member": "Rh(MeCp)(chd) + O → Rh(cyclo[CH2CHCHCHCHCH])(MeCp) + OH (MeCp is methylcyclopentadienyl, C6H7) (chd is 1,3-cyclohexadiene, C6H8) (O as a triplet)", "note": "Its own record has doubts.", "ωB97M-V": -91.5, "PW6B95-D3(BJ)": -92.6, "PBE0-D3(BJ)": -87.2, "r²SCAN-D4": -100.4}, {"member": "Ru(C2H5)Cp(CO)2 + O → Ru(C2H4)Cp(CO)2 + OH (Cp is cyclopentadienyl, C5H5) (O as a triplet)", "ωB97M-V": -46.9, "PW6B95-D3(BJ)": -54.2, "PBE0-D3(BJ)": -55.2, "r²SCAN-D4": -75.4}, {"member": "Ru(C2H5)Cp(CO)2 + O → Ru(CH3CH)Cp(CO)2 + OH (Cp is cyclopentadienyl, C5H5) (O as a triplet)", "ωB97M-V": -25.7, "PW6B95-D3(BJ)": -26.7, "PBE0-D3(BJ)": -34.5, "r²SCAN-D4": -52.5}, {"member": "Ru(C6H6)(chd) + O → Ru(cyclo[CH2CHCHCHCHCH])(C6H6) + OH (chd is 1,3-cyclohexadiene, C6H8) (C6H6 is benzene, C6H6) (O as a triplet)", "note": "Its own record has doubts.", "ωB97M-V": -76.8, "PW6B95-D3(BJ)": -79.4, "PBE0-D3(BJ)": -75.2, "r²SCAN-D4": -90.9}, {"member": "Ru(CH2CHCHCH2)(PhEt) + O → Ru(cyclo[C(CH2CH2)CHCHCHCHCH])(CH2CHCHCH2) + OH (PhEt is ethylbenzene, C8H10) (O as a triplet)", "note": "Its own record has doubts.", "ωB97M-V": -7.7, "PW6B95-D3(BJ)": -7.6, "PBE0-D3(BJ)": -14.7, "r²SCAN-D4": -32.9}, {"member": "Ru(CH2CHCHCH2)(PhEt) + O → Ru(cyclo[C(CHCH3)CHCHCHCHCH])(CH2CHCHCH2) + OH (PhEt is ethylbenzene, C8H10) (O as a triplet)", "note": "Its own record has doubts.", "ωB97M-V": -52.3, "PW6B95-D3(BJ)": -62.2, "PBE0-D3(BJ)": -64.9, "r²SCAN-D4": -85.5}, {"member": "Ru(CH3)Cp(CO)2 + O → Ru(CH2)Cp(CO)2 + OH (Cp is cyclopentadienyl, C5H5) (O as a triplet)", "note": "Its own record has doubts.", "ωB97M-V": -13.9, "PW6B95-D3(BJ)": -12.8, "PBE0-D3(BJ)": -20.2, "r²SCAN-D4": -37.9}, {"member": "Ru(MeCp)2 + O → Ru(cyclo[C(CH2)CHCHCHCH])(MeCp) + OH (MeCp is methylcyclopentadienyl, C6H7) (O as a triplet)", "note": "Its own record has doubts.", "ωB97M-V": -39.6, "PW6B95-D3(BJ)": -44.2, "PBE0-D3(BJ)": -48.7, "r²SCAN-D4": -70.3}, {"member": "Ru(chd)(CO)3 + O → Ru(cyclo[CH2CHCHCHCHCH])(CO)3 + OH (chd is 1,3-cyclohexadiene, C6H8) (O as a triplet)", "note": "Its own record has doubts.", "ωB97M-V": -64.7, "PW6B95-D3(BJ)": -71.1, "PBE0-D3(BJ)": -70.0, "r²SCAN-D4": -89.7}, {"member": "Ru(cod)(CO)3 + O → Ru(cyclo[CH2CH2CHCHCH2CHCHCH])(CO)3 + OH (cod is 1,5-cyclooctadiene, C8H12) (O as a triplet)", "note": "Its own record has doubts.", "ωB97M-V": -77.0, "PW6B95-D3(BJ)": -83.3, "PBE0-D3(BJ)": -79.8, "r²SCAN-D4": -98.3}, {"member": "Ru(dmbd)(CO)3 + O → Ru(CH3C(CH2)C(CH2)CH2)(CO)3 + OH (dmbd is 2,3-dimethylbutadiene, C6H10) (O as a triplet)", "note": "Its own record has doubts.", "ωB97M-V": -39.2, "PW6B95-D3(BJ)": -43.6, "PBE0-D3(BJ)": -47.1, "r²SCAN-D4": -67.3}, {"member": "Sb(N(CH3)2)3 + O → Sb(CH3NCH2)(N(CH3)2)2 + OH (O as a triplet)", "note": "Its own record has doubts.", "ωB97M-V": -55.2, "PW6B95-D3(BJ)": -57.4, "PBE0-D3(BJ)": -60.4, "r²SCAN-D4": -76.5}, {"member": "Sc(N(CH3)2)3 + O → Sc(CH3NCH2)(N(CH3)2)2 + OH (O as a triplet)", "note": "Its own record has doubts.", "ωB97M-V": -90.3, "PW6B95-D3(BJ)": -94.8, "PBE0-D3(BJ)": -94.3, "r²SCAN-D4": -111.7}, {"member": "Si(CH3)3(N(CH3)2) + O → Si(CH2)(CH3)2(N(CH3)2) + OH (O as a triplet)", "ωB97M-V": -6.1, "PW6B95-D3(BJ)": -6.0, "PBE0-D3(BJ)": -12.7, "r²SCAN-D4": -31.6}, {"member": "Si(CH3)3(N(CH3)2) + O → Si(CH3)3(N(CH2)(CH3)) + OH (O as a triplet)", "note": "Its own record has doubts.", "ωB97M-V": -52.6, "PW6B95-D3(BJ)": -54.4, "PBE0-D3(BJ)": -58.1, "r²SCAN-D4": -74.3}, {"member": "Si(CH3)4 + O → Si(CH2)(CH3)3 + OH (O as a triplet)", "ωB97M-V": -4.9, "PW6B95-D3(BJ)": -4.1, "PBE0-D3(BJ)": -11.1, "r²SCAN-D4": -29.1}, {"member": "Si(OCH3)4 + O → Si(OCH2)(OCH3)3 + OH (O as a triplet)", "ωB97M-V": -25.6, "PW6B95-D3(BJ)": -25.7, "PBE0-D3(BJ)": -32.4, "r²SCAN-D4": -49.2}, {"member": "SiCl(CH3)3 + O → SiCl(CH2)(CH3)2 + OH (O as a triplet)", "ωB97M-V": -3.4, "PW6B95-D3(BJ)": -2.4, "PBE0-D3(BJ)": -9.4, "r²SCAN-D4": -27.2}, {"member": "SiH(CH3)3 + O → SiH(CH2)(CH3)2 + OH (O as a triplet)", "ωB97M-V": -5.7, "PW6B95-D3(BJ)": -4.5, "PBE0-D3(BJ)": -11.7, "r²SCAN-D4": -29.8}, {"member": "SiH(N(CH3)2)3 + O → SiH(N(CH2)(CH3))(N(CH3)2)2 + OH (O as a triplet)", "note": "Its own record has doubts.", "ωB97M-V": -51.2, "PW6B95-D3(BJ)": -52.6, "PBE0-D3(BJ)": -56.7, "r²SCAN-D4": -72.9}, {"member": "SiH3N(CH3)2 + O → SiH3N(CH2)(CH3) + OH (O as a triplet)", "ωB97M-V": -48.5, "PW6B95-D3(BJ)": -49.6, "PBE0-D3(BJ)": -53.9, "r²SCAN-D4": -70.1}, {"member": "Sn(CH3)4 + O → Sn(CH2)(CH3)3 + OH (O as a triplet)", "ωB97M-V": 0.0, "PW6B95-D3(BJ)": 1.3, "PBE0-D3(BJ)": -6.4, "r²SCAN-D4": -24.9}, {"member": "Ta(CH3)3Cl2 + O → Ta(CH2)(CH3)2Cl2 + OH (O as a triplet)", "note": "Its own record has doubts.", "ωB97M-V": -22.9, "PW6B95-D3(BJ)": -24.7, "PBE0-D3(BJ)": -30.3, "r²SCAN-D4": -47.6}, {"member": "Ta(CH3O)5 + O → Ta(CH3O)4(HCHO) + OH (O as a triplet)", "note": "Its own record has doubts.", "ωB97M-V": -39.0, "PW6B95-D3(BJ)": -41.6, "PBE0-D3(BJ)": -47.4, "r²SCAN-D4": -65.1}, {"member": "Ti(CH3)2Cp2 + O → Ti(CH2)(CH3)Cp2 + OH (Cp is cyclopentadienyl, C5H5) (O as a triplet)", "ωB97M-V": -25.1, "PW6B95-D3(BJ)": -26.5, "PBE0-D3(BJ)": -32.7, "r²SCAN-D4": -49.8}, {"member": "Ti(CH3)Cl3 + O → Ti(CH2)Cl3 + OH (O as a triplet)", "note": "Its own record has doubts.", "ωB97M-V": -14.3, "PW6B95-D3(BJ)": -14.1, "PBE0-D3(BJ)": -19.8, "r²SCAN-D4": -36.9}, {"member": "Ti(N(CH3)2)2Cl2 + O → Ti(CH3NCH2)(N(CH3)2)Cl2 + OH (O as a triplet)", "note": "Its own record has doubts.", "ωB97M-V": -123.7, "PW6B95-D3(BJ)": -109.3, "PBE0-D3(BJ)": -98.5, "r²SCAN-D4": -81.8}, {"member": "W(CH3)6 + O → W(CH2)(CH3)5 + OH (O as a triplet)", "note": "Its own record has doubts.", "ωB97M-V": -24.4, "PW6B95-D3(BJ)": -25.5, "PBE0-D3(BJ)": -31.7, "r²SCAN-D4": -48.9}, {"member": "Zn(C2H5)2 + O → Zn(C2H4)(C2H5) + OH (O as a triplet)", "note": "Its own record has doubts.", "ωB97M-V": -41.0, "PW6B95-D3(BJ)": -44.3, "PBE0-D3(BJ)": -47.9, "r²SCAN-D4": -67.2}, {"member": "Zn(C2H5)2 + O → Zn(CH3CH)(C2H5) + OH (O as a triplet)", "note": "Its own record has doubts.", "ωB97M-V": -33.5, "PW6B95-D3(BJ)": -32.5, "PBE0-D3(BJ)": -39.4, "r²SCAN-D4": -58.5}, {"member": "Zn(CH3)2 + O → Zn(CH2)(CH3) + OH (O as a triplet)", "note": "Its own record has doubts.", "ωB97M-V": -10.5, "PW6B95-D3(BJ)": -7.3, "PBE0-D3(BJ)": -15.1, "r²SCAN-D4": -33.8}], "agreement": {"margin": 4.0, "all methods": {"on_each_member's_sign": {"agree": 79, "disagree": 0, "too_close_to_tell": 3}, "on_each_pair's_order": {"agree": 2810, "disagree": 54, "too_close_to_tell": 457}}, "PW6B95-D3(BJ) against ωB97M-V": {"on_each_member's_sign": {"agree": 79, "disagree": 0, "too_close_to_tell": 3}, "on_each_pair's_order": {"agree": 2918, "disagree": 14, "too_close_to_tell": 389}, "mean_difference": -3.33, "mean_absolute_difference_as_percent_of_the_mean_size": 11.5, "mean_absolute_difference_in_changes_between_members_as_percent_of_their_mean_size": 19.6}, "PBE0-D3(BJ) against ωB97M-V": {"on_each_member's_sign": {"agree": 79, "disagree": 0, "too_close_to_tell": 3}, "on_each_pair's_order": {"agree": 2915, "disagree": 6, "too_close_to_tell": 400}, "mean_difference": -7.56, "mean_absolute_difference_as_percent_of_the_mean_size": 22.0, "mean_absolute_difference_in_changes_between_members_as_percent_of_their_mean_size": 16.3}, "r²SCAN-D4 against ωB97M-V": {"on_each_member's_sign": {"agree": 79, "disagree": 0, "too_close_to_tell": 3}, "on_each_pair's_order": {"agree": 2815, "disagree": 54, "too_close_to_tell": 452}, "mean_difference": -27.2, "mean_absolute_difference_as_percent_of_the_mean_size": 74.5, "mean_absolute_difference_in_changes_between_members_as_percent_of_their_mean_size": 33.9}}}, {"quantity": "the enthalpy of the fastest path's highest saddle over the free reactants at 298 K, in kJ/mol", "methods_and_checks": ["Single points in def2-TZVPD in PySCF, on ωB97X-D3(BJ) structures (or in a few cases ωB97X-V's) that the learned potential OrbMol-v2 proposed, with harmonic thermal terms. Each is one reaction of free molecules in the gas, which was listed by rule, and the pair may react faster in another way. Against measurements on small molecules, ωB97M-V missed three of our five marks. Its reaction enthalpies are off by 7 kJ/mol on average (8%) in 27 cases with no transition metal, which passed, and by 20 (24%) in 14 with one, which missed. Its 16 rates of abstraction are off threefold on average, which passed. Its 12 other rates are off twentyfold, and their changes between like cases by 106%, which missed. The worst are its only two of transition metals: Ti(NMe2)4 with NH3 is ten million times too slow, for no known reason, and Fe(CO)4 with H2, which changes spin, 20,000 times too fast. Its 20 activation energies are off by 7 kJ/mol (42%), which missed. In that order CCSD(T), which lacks that Ti case, is off by 6%, 16%, elevenfold, eightfold and 21%. Four more cases have no calculated rate. Nearly all the rates are of silanes and germanes, and none is of Mo, W, Ru, Rh or Ir, nor of an exchange between centres, a silylation, an addition to an oxo or a transfer of O."], "members": [{"member": "Al(C2H5)3 + O → Al(C2H4)(C2H5)2 + OH (O as a triplet)", "note": "Its own record has doubts.", "ωB97M-V": -155.4, "PW6B95-D3(BJ)": -171.8, "PBE0-D3(BJ)": -174.8, "r²SCAN-D4": -215.1}, {"member": "Al(C2H5)3 + O → Al(CH3CH)(C2H5)2 + OH (O as a triplet)", "note": "Its own record has doubts.", "ωB97M-V": -150.5, "PW6B95-D3(BJ)": -161.8, "PBE0-D3(BJ)": -166.6, "r²SCAN-D4": -203.5}, {"member": "Al(CH3)2Cl + O → Al(CH2)(CH3)Cl + OH (O as a triplet)", "note": "Its own record has doubts.", "ωB97M-V": -100.8, "PW6B95-D3(BJ)": -108.4, "PBE0-D3(BJ)": -115.0, "r²SCAN-D4": -150.1}, {"member": "Al(CH3)3 + O → Al(CH2)(CH3)2 + OH (O as a triplet)", "note": "Its own record has doubts.", "ωB97M-V": -106.8, "PW6B95-D3(BJ)": -113.6, "PBE0-D3(BJ)": -120.3, "r²SCAN-D4": -155.0}, {"member": "Al(CH3CH(CH3)O)(CH3)2 + O → Al(CH3C(CH3)O)(CH3)2 + OH (O as a triplet)", "note": "Its own record has doubts.", "ωB97M-V": -124.6, "PW6B95-D3(BJ)": -143.2, "PBE0-D3(BJ)": -145.7, "r²SCAN-D4": -188.7}, {"member": "Al(CH3CH(CH3)O)(CH3)2 + O → Al(CH3CH(CH2)O)(CH3)2 + OH (O as a triplet)", "note": "Its own record has doubts.", "ωB97M-V": -130.1, "PW6B95-D3(BJ)": -145.9, "PBE0-D3(BJ)": -149.7, "r²SCAN-D4": -191.0}, {"member": "Al(CH3CH(CH3)O)(CH3)2 + O → Al(CH3CH(CH3)O)(CH2)(CH3) + OH (O as a triplet)", "note": "Its own record has doubts.", "ωB97M-V": -104.6, "PW6B95-D3(BJ)": -113.0, "PBE0-D3(BJ)": -118.2, "r²SCAN-D4": -153.6}, {"member": "Al(N(CH3)2)3 + O → Al(CH3NCH2)(N(CH3)2)2 + OH (O as a triplet)", "note": "Its own record has doubts.", "ωB97M-V": -163.6, "PW6B95-D3(BJ)": -196.6, "PBE0-D3(BJ)": -202.3, "r²SCAN-D4": -250.7}, {"member": "AlH(CH3)2 + O → AlH(CH2)(CH3) + OH (O as a triplet)", "note": "Its own record has doubts.", "ωB97M-V": -104.4, "PW6B95-D3(BJ)": -111.6, "PBE0-D3(BJ)": -118.3, "r²SCAN-D4": -152.7}, {"member": "B(CH3)3 + O → B(CH2)(CH3)2 + OH (O as a triplet)", "ωB97M-V": 11.7, "PW6B95-D3(BJ)": 2.4, "PBE0-D3(BJ)": -5.4, "r²SCAN-D4": -25.6}, {"member": "Co(acac)2 + O → Co(CH3C(O)CHC(CH2)O)(acac) + OH (acac is acetylacetonate, C5H7O2) (Co(acac)2 as a quartet) (O as a triplet) (Co(CH3C(O)CHC(CH2)O)(acac) as a quintet)", "note": "Its own record has doubts.", "ωB97M-V": 19.7, "PW6B95-D3(BJ)": 7.7, "PBE0-D3(BJ)": -4.2, "r²SCAN-D4": -90.7}, {"member": "Co(tmeda)Cl2 + O → Co(CH3N(CH2)CH2CH2N(CH3)CH3)Cl2 + OH (tmeda is tetramethylethylenediamine, C6H16N2) (Co(tmeda)Cl2 as a quartet) (O as a triplet) (Co(CH3N(CH2)CH2CH2N(CH3)CH3)Cl2 as a triplet)", "note": "Its own record has doubts.", "ωB97M-V": -50.3, "PW6B95-D3(BJ)": -77.5, "PBE0-D3(BJ)": -80.4, "r²SCAN-D4": -179.5}, {"member": "Cu(Me-amd) + O → Cu(CH3NC(CH2)NCH3) + OH (Me-amd is N,N'-dimethylacetamidinate, C4H9N2) (O as a triplet)", "note": "Its own record has doubts.", "ωB97M-V": -107.7, "PW6B95-D3(BJ)": -129.1, "PBE0-D3(BJ)": -143.6, "r²SCAN-D4": -217.7}, {"member": "Cu(Me-amd) + O → Cu(CH3NC(CH3)NCH2) + OH (Me-amd is N,N'-dimethylacetamidinate, C4H9N2) (O as a triplet)", "note": "Its own record has doubts.", "ωB97M-V": -157.0, "PW6B95-D3(BJ)": -173.5, "PBE0-D3(BJ)": -185.9, "r²SCAN-D4": -251.4}, {"member": "Cu(P(CH3)3)(acac) + O → Cu(CH3C(O)CHC(CH2)O)(P(CH3)3) + OH (acac is acetylacetonate, C5H7O2) (O as a triplet)", "note": "Its own record has doubts.", "ωB97M-V": -36.2, "PW6B95-D3(BJ)": -52.9, "PBE0-D3(BJ)": -58.5, "r²SCAN-D4": -106.7}, {"member": "Cu(P(CH3)3)(acac) + O → Cu(P(CH2)(CH3)2)(acac) + OH (acac is acetylacetonate, C5H7O2) (O as a triplet)", "note": "Its own record has doubts.", "ωB97M-V": -107.6, "PW6B95-D3(BJ)": -122.5, "PBE0-D3(BJ)": -130.1, "r²SCAN-D4": -168.4}, {"member": "Cu(P(CH3)3)Cp + O → Cu(P(CH2)(CH3)2)Cp + OH (Cp is cyclopentadienyl, C5H5) (O as a triplet)", "note": "Its own record has doubts.", "ωB97M-V": -88.5, "PW6B95-D3(BJ)": -105.0, "PBE0-D3(BJ)": -112.6, "r²SCAN-D4": -151.8}, {"member": "Cu(acac)2 + O → Cu(CH3C(O)CHC(CH2)O)(acac) + OH (acac is acetylacetonate, C5H7O2) (O as a triplet) (Cu(CH3C(O)CHC(CH2)O)(acac) as a triplet)", "ωB97M-V": 18.7, "PW6B95-D3(BJ)": 6.2, "PBE0-D3(BJ)": -2.3, "r²SCAN-D4": -26.1}, {"member": "Cu(iPr-amd) + O → Cu(CH3CH(CH2)NC(CH3)NCH(CH3)CH3) + OH (iPr-amd is N,N'-diisopropylacetamidinate, C8H17N2) (O as a triplet)", "note": "Its own record has doubts.", "ωB97M-V": -184.2, "PW6B95-D3(BJ)": -200.1, "PBE0-D3(BJ)": -214.3, "r²SCAN-D4": -275.5}, {"member": "Cu(iPr-amd) + O → Cu(CH3CH(CH3)NC(CH2)NCH(CH3)CH3) + OH (iPr-amd is N,N'-diisopropylacetamidinate, C8H17N2) (O as a triplet)", "note": "Its own record has doubts.", "ωB97M-V": -107.5, "PW6B95-D3(BJ)": -130.0, "PBE0-D3(BJ)": -143.1, "r²SCAN-D4": -215.8}, {"member": "Cu(iPr-amd) + O → Cu(CH3CH(CH3)NC(CH3)NC(CH3)CH3) + OH (iPr-amd is N,N'-diisopropylacetamidinate, C8H17N2) (O as a triplet)", "note": "Its own record has doubts.", "ωB97M-V": -160.8, "PW6B95-D3(BJ)": -179.5, "PBE0-D3(BJ)": -191.7, "r²SCAN-D4": -257.6}, {"member": "Ga(C2H5)3 + O → Ga(C2H4)(C2H5)2 + OH (O as a triplet)", "note": "Its own record has doubts.", "ωB97M-V": -99.6, "PW6B95-D3(BJ)": -116.0, "PBE0-D3(BJ)": -118.0, "r²SCAN-D4": -162.0}, {"member": "Ga(C2H5)3 + O → Ga(CH3CH)(C2H5)2 + OH (O as a triplet)", "note": "Its own record has doubts.", "ωB97M-V": -93.6, "PW6B95-D3(BJ)": -104.9, "PBE0-D3(BJ)": -110.2, "r²SCAN-D4": -147.4}, {"member": "Ga(CH3)3 + O → Ga(CH2)(CH3)2 + OH (O as a triplet)", "note": "Its own record has doubts.", "ωB97M-V": -53.6, "PW6B95-D3(BJ)": -60.6, "PBE0-D3(BJ)": -68.1, "r²SCAN-D4": -103.4}, {"member": "Hf(CH3O)4 + O → Hf(CH3O)3(HCHO) + OH (O as a triplet)", "note": "Its own record has doubts.", "ωB97M-V": -15.1, "PW6B95-D3(BJ)": -27.3, "PBE0-D3(BJ)": -28.2, "r²SCAN-D4": -63.0}, {"member": "In(CH3)3 + O → In(CH2)(CH3)2 + OH (O as a triplet)", "note": "Its own record has doubts.", "ωB97M-V": -50.4, "PW6B95-D3(BJ)": -57.7, "PBE0-D3(BJ)": -64.9, "r²SCAN-D4": -102.5}, {"member": "Ir(EtCp)(CO)2 + O → Ir(cyclo[C(CH2CH2)CHCHCHCH])(CO)2 + OH (EtCp is ethylcyclopentadienyl, C7H9) (O as a triplet)", "ωB97M-V": -18.0, "PW6B95-D3(BJ)": -26.9, "PBE0-D3(BJ)": -31.3, "r²SCAN-D4": -67.1}, {"member": "Ir(EtCp)(CO)2 + O → Ir(cyclo[C(CHCH3)CHCHCHCH])(CO)2 + OH (EtCp is ethylcyclopentadienyl, C7H9) (O as a triplet)", "note": "Its own record has doubts.", "ωB97M-V": -29.0, "PW6B95-D3(BJ)": -42.1, "PBE0-D3(BJ)": -46.0, "r²SCAN-D4": -81.6}, {"member": "Ir(Me-amd)(CO)2 + O → Ir(CH3NC(CH2)NCH3)(CO)2 + OH (Me-amd is N,N'-dimethylacetamidinate, C4H9N2) (O as a triplet)", "note": "Its own record has doubts.", "ωB97M-V": -24.4, "PW6B95-D3(BJ)": -26.7, "PBE0-D3(BJ)": -29.6, "r²SCAN-D4": -74.0}, {"member": "Ir(Me-amd)(CO)2 + O → Ir(CH3NC(CH3)NCH2)(CO)2 + OH (Me-amd is N,N'-dimethylacetamidinate, C4H9N2) (O as a triplet)", "note": "Its own record has doubts.", "ωB97M-V": -53.7, "PW6B95-D3(BJ)": -57.9, "PBE0-D3(BJ)": -65.9, "r²SCAN-D4": -111.1}, {"member": "Ir(MeCp)(chd) + O → Ir(cyclo[C(CH2)CHCHCHCH])(chd) + OH (MeCp is methylcyclopentadienyl, C6H7) (chd is 1,3-cyclohexadiene, C6H8) (O as a triplet)", "ωB97M-V": -14.7, "PW6B95-D3(BJ)": -33.6, "PBE0-D3(BJ)": -50.9, "r²SCAN-D4": -115.6}, {"member": "Ir(MeCp)(chd) + O → Ir(cyclo[CH2CHCHCHCHCH])(MeCp) + OH (MeCp is methylcyclopentadienyl, C6H7) (chd is 1,3-cyclohexadiene, C6H8) (O as a triplet)", "note": "Its own record has doubts.", "ωB97M-V": -104.1, "PW6B95-D3(BJ)": -114.3, "PBE0-D3(BJ)": -123.0, "r²SCAN-D4": -173.6}, {"member": "Ir(acac)(CO)2 + O → Ir(CH3C(O)CHC(CH2)O)(CO)2 + OH (acac is acetylacetonate, C5H7O2) (O as a triplet)", "ωB97M-V": 20.7, "PW6B95-D3(BJ)": 8.5, "PBE0-D3(BJ)": 0.2, "r²SCAN-D4": -23.4}, {"member": "Nb(CH3)3Cl2 + O → Nb(CH2)(CH3)2Cl2 + OH (O as a triplet)", "note": "Its own record has doubts.", "ωB97M-V": 14.0, "PW6B95-D3(BJ)": 4.7, "PBE0-D3(BJ)": -2.4, "r²SCAN-D4": -26.8}, {"member": "Nb(CH3O)5 + O → Nb(CH3O)4(HCHO) + OH (O as a triplet)", "note": "Its own record has doubts.", "ωB97M-V": -30.6, "PW6B95-D3(BJ)": -44.8, "PBE0-D3(BJ)": -42.7, "r²SCAN-D4": -83.4}, {"member": "Ni(acac)2 + O → Ni(CH3C(O)CHC(CH2)O)(acac) + OH (acac is acetylacetonate, C5H7O2) (Ni(acac)2 as a triplet) (O as a triplet) (Ni(CH3C(O)CHC(CH2)O)(acac) as a quartet)", "note": "Its own record has doubts.", "ωB97M-V": 18.5, "PW6B95-D3(BJ)": 6.2, "PBE0-D3(BJ)": -2.6, "r²SCAN-D4": -27.3}, {"member": "Pt(CH3)2(CO)2 + O → Pt(CH2)(CH3)(CO)2 + OH (O as a triplet)", "ωB97M-V": 5.0, "PW6B95-D3(BJ)": -3.6, "PBE0-D3(BJ)": -11.0, "r²SCAN-D4": -31.3}, {"member": "Pt(CH3)2(cod) + O → Pt(CH2)(CH3)(cod) + OH (cod is 1,5-cyclooctadiene, C8H12) (O as a triplet)", "ωB97M-V": -5.2, "PW6B95-D3(BJ)": -16.8, "PBE0-D3(BJ)": -19.2, "r²SCAN-D4": -57.9}, {"member": "Pt(CH3)2(cod) + O → Pt(cyclo[CH2CH2CHCHCH2CHCHCH])(CH3)2 + OH (cod is 1,5-cyclooctadiene, C8H12) (O as a triplet)", "note": "Its own record has doubts.", "ωB97M-V": -29.5, "PW6B95-D3(BJ)": -40.5, "PBE0-D3(BJ)": -41.9, "r²SCAN-D4": -84.2}, {"member": "Pt(CH3)3Cp + O → Pt(CH2)(CH3)2Cp + OH (Cp is cyclopentadienyl, C5H5) (O as a triplet)", "ωB97M-V": -1.3, "PW6B95-D3(BJ)": -12.6, "PBE0-D3(BJ)": -20.5, "r²SCAN-D4": -44.6}, {"member": "Pt(MeCp)(CH3)3 + O → Pt(MeCp)(CH2)(CH3)2 + OH (MeCp is methylcyclopentadienyl, C6H7) (O as a triplet)", "ωB97M-V": -3.6, "PW6B95-D3(BJ)": -15.8, "PBE0-D3(BJ)": -23.2, "r²SCAN-D4": -47.5}, {"member": "Pt(MeCp)(CH3)3 + O → Pt(cyclo[C(CH2)CHCHCHCH])(CH3)3 + OH (MeCp is methylcyclopentadienyl, C6H7) (O as a triplet)", "note": "Its own record has doubts.", "ωB97M-V": 11.0, "PBE0-D3(BJ)": -13.3, "r²SCAN-D4": -40.5}, {"member": "Pt(acac)2 + O → Pt(CH3C(O)CHC(CH2)O)(acac) + OH (acac is acetylacetonate, C5H7O2) (O as a triplet)", "ωB97M-V": 18.9, "PW6B95-D3(BJ)": 5.8, "PBE0-D3(BJ)": -3.0, "r²SCAN-D4": -28.5}, {"member": "Rh(C2H4)2(acac) + O → Rh(CH3C(O)CHC(CH2)O)(C2H4)2 + OH (acac is acetylacetonate, C5H7O2) (O as a triplet)", "ωB97M-V": 17.6, "PW6B95-D3(BJ)": 4.9, "PBE0-D3(BJ)": -3.5, "r²SCAN-D4": -27.5}, {"member": "Rh(EtCp)(CO)2 + O → Rh(cyclo[C(CH2CH2)CHCHCHCH])(CO)2 + OH (EtCp is ethylcyclopentadienyl, C7H9) (O as a triplet)", "note": "Its own record has doubts.", "ωB97M-V": -29.0, "PW6B95-D3(BJ)": -35.6, "PBE0-D3(BJ)": -38.1, "r²SCAN-D4": -72.7}, {"member": "Rh(EtCp)(CO)2 + O → Rh(cyclo[C(CHCH3)CHCHCHCH])(CO)2 + OH (EtCp is ethylcyclopentadienyl, C7H9) (O as a triplet)", "note": "Its own record has doubts.", "ωB97M-V": -37.9, "PW6B95-D3(BJ)": -48.8, "PBE0-D3(BJ)": -51.3, "r²SCAN-D4": -86.6}, {"member": "Rh(Me-amd)(CO)2 + O → Rh(CH3NC(CH2)NCH3)(CO)2 + OH (Me-amd is N,N'-dimethylacetamidinate, C4H9N2) (O as a triplet)", "note": "Its own record has doubts.", "ωB97M-V": -30.5, "PW6B95-D3(BJ)": -36.1, "PBE0-D3(BJ)": -35.7, "r²SCAN-D4": -79.1}, {"member": "Rh(Me-amd)(CO)2 + O → Rh(CH3NC(CH3)NCH2)(CO)2 + OH (Me-amd is N,N'-dimethylacetamidinate, C4H9N2) (O as a triplet)", "note": "Its own record has doubts.", "ωB97M-V": -47.4, "PW6B95-D3(BJ)": -54.9, "PBE0-D3(BJ)": -58.9, "r²SCAN-D4": -104.6}, {"member": "Rh(MeCp)(chd) + O → Rh(cyclo[C(CH2)CHCHCHCH])(chd) + OH (MeCp is methylcyclopentadienyl, C6H7) (chd is 1,3-cyclohexadiene, C6H8) (O as a triplet)", "note": "Its own record has doubts.", "ωB97M-V": -83.9, "PW6B95-D3(BJ)": -92.3, "PBE0-D3(BJ)": -98.3, "r²SCAN-D4": -149.2}, {"member": "Rh(MeCp)(chd) + O → Rh(cyclo[CH2CHCHCHCHCH])(MeCp) + OH (MeCp is methylcyclopentadienyl, C6H7) (chd is 1,3-cyclohexadiene, C6H8) (O as a triplet)", "note": "Its own record has doubts.", "ωB97M-V": -140.8, "PW6B95-D3(BJ)": -154.2, "PBE0-D3(BJ)": -161.9, "r²SCAN-D4": -215.7}, {"member": "Ru(C2H5)Cp(CO)2 + O → Ru(C2H4)Cp(CO)2 + OH (Cp is cyclopentadienyl, C5H5) (O as a triplet)", "ωB97M-V": 1.9, "PW6B95-D3(BJ)": -9.8, "PBE0-D3(BJ)": -14.7, "r²SCAN-D4": -37.4}, {"member": "Ru(CH2CHCHCH2)(PhEt) + O → Ru(cyclo[C(CH2CH2)CHCHCHCHCH])(CH2CHCHCH2) + OH (PhEt is ethylbenzene, C8H10) (O as a triplet)", "note": "Its own record has doubts.", "ωB97M-V": -90.4, "PW6B95-D3(BJ)": -104.7, "PBE0-D3(BJ)": -115.5, "r²SCAN-D4": -157.8}, {"member": "Ru(CH2CHCHCH2)(PhEt) + O → Ru(cyclo[C(CHCH3)CHCHCHCHCH])(CH2CHCHCH2) + OH (PhEt is ethylbenzene, C8H10) (O as a triplet)", "note": "Its own record has doubts.", "ωB97M-V": -107.7, "PW6B95-D3(BJ)": -126.9, "PBE0-D3(BJ)": -139.3, "r²SCAN-D4": -185.6}, {"member": "Ru(CH3)Cp(CO)2 + O → Ru(CH2)Cp(CO)2 + OH (Cp is cyclopentadienyl, C5H5) (O as a triplet)", "note": "Its own record has doubts.", "ωB97M-V": -6.5, "PW6B95-D3(BJ)": -17.0, "PBE0-D3(BJ)": -22.8, "r²SCAN-D4": -45.0}, {"member": "Ru(MeCp)2 + O → Ru(cyclo[C(CH2)CHCHCHCH])(MeCp) + OH (MeCp is methylcyclopentadienyl, C6H7) (O as a triplet)", "note": "Its own record has doubts.", "ωB97M-V": 6.0, "PW6B95-D3(BJ)": -8.4, "PBE0-D3(BJ)": -14.6, "r²SCAN-D4": -43.3}, {"member": "Ru(cod)(CO)3 + O → Ru(cyclo[CH2CH2CHCHCH2CHCHCH])(CO)3 + OH (cod is 1,5-cyclooctadiene, C8H12) (O as a triplet)", "note": "Its own record has doubts.", "ωB97M-V": -84.3, "PW6B95-D3(BJ)": -106.0, "PBE0-D3(BJ)": -97.8, "r²SCAN-D4": -133.1}, {"member": "Ru(dmbd)(CO)3 + O → Ru(CH3C(CH2)C(CH2)CH2)(CO)3 + OH (dmbd is 2,3-dimethylbutadiene, C6H10) (O as a triplet)", "note": "Its own record has doubts.", "ωB97M-V": -67.3, "PW6B95-D3(BJ)": -82.6, "PBE0-D3(BJ)": -84.2, "r²SCAN-D4": -135.8}, {"member": "Sb(N(CH3)2)3 + O → Sb(CH3NCH2)(N(CH3)2)2 + OH (O as a triplet)", "note": "Its own record has doubts.", "ωB97M-V": -115.4, "PW6B95-D3(BJ)": -136.3, "PBE0-D3(BJ)": -140.1, "r²SCAN-D4": -189.2}, {"member": "Si(CH3)3(N(CH3)2) + O → Si(CH2)(CH3)2(N(CH3)2) + OH (O as a triplet)", "ωB97M-V": 13.2, "PW6B95-D3(BJ)": 1.0, "PBE0-D3(BJ)": -7.4, "r²SCAN-D4": -33.3}, {"member": "Si(CH3)3(N(CH3)2) + O → Si(CH3)3(N(CH2)(CH3)) + OH (O as a triplet)", "note": "Its own record has doubts.", "ωB97M-V": -8.3, "PW6B95-D3(BJ)": -21.2, "PBE0-D3(BJ)": -21.9, "r²SCAN-D4": -43.2}, {"member": "Si(CH3)4 + O → Si(CH2)(CH3)3 + OH (O as a triplet)", "ωB97M-V": 15.9, "PW6B95-D3(BJ)": 6.4, "PBE0-D3(BJ)": -2.1, "r²SCAN-D4": -23.6}, {"member": "Si(OCH3)4 + O → Si(OCH2)(OCH3)3 + OH (O as a triplet)", "ωB97M-V": 3.4, "PW6B95-D3(BJ)": -8.9, "PBE0-D3(BJ)": -16.4, "r²SCAN-D4": -38.0}, {"member": "SiCl(CH3)3 + O → SiCl(CH2)(CH3)2 + OH (O as a triplet)", "ωB97M-V": 19.6, "PW6B95-D3(BJ)": 10.5, "PBE0-D3(BJ)": 1.8, "r²SCAN-D4": -19.7}, {"member": "SiH(CH3)3 + O → SiH(CH2)(CH3)2 + OH (O as a triplet)", "ωB97M-V": 16.5, "PW6B95-D3(BJ)": 7.3, "PBE0-D3(BJ)": -1.3, "r²SCAN-D4": -22.6}, {"member": "SiH(N(CH3)2)3 + O → SiH(N(CH2)(CH3))(N(CH3)2)2 + OH (O as a triplet)", "note": "Its own record has doubts.", "ωB97M-V": -6.7, "PW6B95-D3(BJ)": -20.4, "PBE0-D3(BJ)": -20.5, "r²SCAN-D4": -41.1}, {"member": "SiH3N(CH3)2 + O → SiH3N(CH2)(CH3) + OH (O as a triplet)", "ωB97M-V": -5.6, "PW6B95-D3(BJ)": -21.2, "PBE0-D3(BJ)": -25.3, "r²SCAN-D4": -48.5}, {"member": "Sn(CH3)4 + O → Sn(CH2)(CH3)3 + OH (O as a triplet)", "ωB97M-V": 16.3, "PW6B95-D3(BJ)": 6.8, "PBE0-D3(BJ)": -1.9, "r²SCAN-D4": -23.8}, {"member": "Ta(CH3)3Cl2 + O → Ta(CH2)(CH3)2Cl2 + OH (O as a triplet)", "note": "Its own record has doubts.", "ωB97M-V": -125.2, "PW6B95-D3(BJ)": -127.4, "PBE0-D3(BJ)": -134.5, "r²SCAN-D4": -172.5}, {"member": "Ta(CH3O)5 + O → Ta(CH3O)4(HCHO) + OH (O as a triplet)", "note": "Its own record has doubts.", "ωB97M-V": -38.6, "PW6B95-D3(BJ)": -59.8, "PBE0-D3(BJ)": -62.0, "r²SCAN-D4": -111.2}, {"member": "Ti(CH3)2Cp2 + O → Ti(CH2)(CH3)Cp2 + OH (Cp is cyclopentadienyl, C5H5) (O as a triplet)", "ωB97M-V": -7.1, "PW6B95-D3(BJ)": -19.0, "PBE0-D3(BJ)": -25.5, "r²SCAN-D4": -47.7}, {"member": "Ti(CH3)Cl3 + O → Ti(CH2)Cl3 + OH (O as a triplet)", "note": "Its own record has doubts.", "ωB97M-V": 24.5, "PW6B95-D3(BJ)": 14.1, "PBE0-D3(BJ)": 5.1, "r²SCAN-D4": -18.9}, {"member": "Ti(N(CH3)2)2Cl2 + O → Ti(CH3NCH2)(N(CH3)2)Cl2 + OH (O as a triplet)", "note": "Its own record has doubts.", "ωB97M-V": -195.6, "PW6B95-D3(BJ)": -200.6, "PBE0-D3(BJ)": -205.9, "r²SCAN-D4": -243.7}, {"member": "W(CH3)6 + O → W(CH2)(CH3)5 + OH (O as a triplet)", "note": "Its own record has doubts.", "ωB97M-V": -1.6, "PW6B95-D3(BJ)": -13.0, "PBE0-D3(BJ)": -19.1, "r²SCAN-D4": -43.1}, {"member": "Zn(C2H5)2 + O → Zn(C2H4)(C2H5) + OH (O as a triplet)", "note": "Its own record has doubts.", "ωB97M-V": -92.2, "PW6B95-D3(BJ)": -106.6, "PBE0-D3(BJ)": -113.7, "r²SCAN-D4": -157.1}, {"member": "Zn(C2H5)2 + O → Zn(CH3CH)(C2H5) + OH (O as a triplet)", "note": "Its own record has doubts.", "ωB97M-V": -91.5, "PW6B95-D3(BJ)": -101.8, "PBE0-D3(BJ)": -109.5, "r²SCAN-D4": -148.3}, {"member": "Zn(CH3)2 + O → Zn(CH2)(CH3) + OH (O as a triplet)", "note": "Its own record has doubts.", "ωB97M-V": -49.6, "PW6B95-D3(BJ)": -56.6, "PBE0-D3(BJ)": -65.3, "r²SCAN-D4": -101.8}], "agreement": {"margin": 4.0, "all methods": {"on_each_member's_sign": {"agree": 54, "disagree": 17, "too_close_to_tell": 5}, "on_each_pair's_order": {"agree": 2501, "disagree": 99, "too_close_to_tell": 250}}, "PBE0-D3(BJ) against ωB97M-V": {"on_each_member's_sign": {"agree": 55, "disagree": 6, "too_close_to_tell": 15}, "on_each_pair's_order": {"agree": 2614, "disagree": 11, "too_close_to_tell": 225}, "mean_difference": -19.0, "mean_absolute_difference_as_percent_of_the_mean_size": 32.1, "mean_absolute_difference_in_changes_between_members_as_percent_of_their_mean_size": 10.7}, "r²SCAN-D4 against ωB97M-V": {"on_each_member's_sign": {"agree": 54, "disagree": 17, "too_close_to_tell": 5}, "on_each_pair's_order": {"agree": 2520, "disagree": 91, "too_close_to_tell": 239}, "mean_difference": -57.5, "mean_absolute_difference_as_percent_of_the_mean_size": 97.0, "mean_absolute_difference_in_changes_between_members_as_percent_of_their_mean_size": 29.9}, "PW6B95-D3(BJ) against ωB97M-V": {"on_each_member's_sign": {"agree": 66, "disagree": 1, "too_close_to_tell": 8}, "on_each_pair's_order": {"agree": 2559, "disagree": 5, "too_close_to_tell": 211}, "mean_difference": -12.6, "mean_absolute_difference_as_percent_of_the_mean_size": 21.1, "mean_absolute_difference_in_changes_between_members_as_percent_of_their_mean_size": 8.5}}}]}